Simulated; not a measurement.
{"formula": "SrAs2O4", "space_group": "C2", "property": "effective masses", "method": {"name": "r²SCAN+rVV10 without spin–orbit coupling or phonons, as the bare bands' conductivity masses, averaged over each edge's carriers at 300 K", "program": "The DFT code and BoltzTraP2 26.3.1", "known_error": "In our tests against HSE06 with spin–orbit coupling, r²SCAN's mean masses were 8% off for the electrons of 12 semiconductors and 13% off for the holes of nine, which were mostly too light."}, "notes": ["The layers lie in the bc plane.", "A carrier's mass is the harmonic mean over directions.", "The distance to the next band is the least at one k-point, among the states within 0.1 eV of the edge.", "Values are capped at 50 mₑ. A heavier mass is only rough, and the interpolation's noise can make it far too light.", "Coordinates of k are in the reciprocal axes of the conventional cell.", "The remaining notes are on the crystal's structure and ground state.", "The gap in r²SCAN+rVV10 is typically 20 to 30% too narrow, by our tests."], "caution": "The crystal's structure or ground state is in some doubt; see the notes after the results.", "structure": {"cell": {"a": 17.57, "b": 4.435, "c": 6.315, "beta": 93.12}, "sites": [["Sr", "4c", 0.2462, 0, 0.2501], ["As", "4c", 0.0954, 0.4641, 0.4253], ["As", "4c", 0.0915, 0.9651, 0.7835], ["O", "4c", 0.1049, 0.5706, 0.7074], ["O", "4c", 0.1067, 0.0702, 0.5047], ["O", "4c", 0.1821, 0.0103, 0.8969], ["O", "4c", 0.1896, 0.5083, 0.3677]], "relaxed_in": "r²SCAN+rVV10", "starting_structure": "a guess, made by putting other elements into another crystal's structure, and relaxing or resizing it with learned potentials"}, "values": {"electron_mass_mₑ": 1.7, "electron_masses_by_direction_mₑ": {"along c": 0.74, "along b": 2.3, "normal to the bc plane": "over 50"}, "electron_mass_within_layers_mₑ": 1.1, "electron_density_of_states_mass_mₑ": 2.6, "effective_density_of_conduction_states_at_300_K_per_cm3": 1e+20, "conduction_bottom_at": "zone-boundary point k = (1, 0, −0.5)", "distance_to_the_next_conduction_band_eV": 0.08, "hole_mass_mₑ": 2.9, "hole_masses_by_direction_mₑ": {"at 15° from [10−1]": 1.2, "along b": 4.5, "at 35° from the normal to the ab plane": "over 50"}, "hole_mass_within_layers_mₑ": 3.8, "hole_density_of_states_mass_mₑ": 5.6, "effective_density_of_valence_states_at_300_K_per_cm3": 3.3e+20, "valence_top_at": "Γ", "distance_to_the_next_valence_band_eV": 0.11}, "ground_state": {"method": "r²SCAN+rVV10", "program": "dft", "energy_above_hull_meV_per_atom": 13, "magnetic_order": "none"}, "notes_on_the_results": {"notes": ["Electrons, whose edge lies at the zone-boundary point k = (1, 0, −0.5): 0.74 mₑ along c, 2.28 along b and 53 normal to the bc plane, with a harmonic mean of 1.66. Within the layers the mass runs from 0.74 mₑ along c to 2.28 along b, with a harmonic mean of 1.12. Their density-of-states mass, with all bands and valleys, is 2.59 mₑ. At the edge's own wavevector, the next band lies 0.10 eV higher. Among the states within 0.1 eV of the edge, that vertical distance falls to about 0.08 eV.", "Holes, whose edge lies at Γ: 1.22 mₑ at 15° from [10−1], 4.54 along b and 110 at 35° from the normal to the ab plane, with a harmonic mean of 2.87. Within the layers the mass runs from 3.20 mₑ along c to 4.54 along b, with a harmonic mean of 3.76. Their density-of-states mass, with all bands and valleys, is 5.58 mₑ. At the edge's own wavevector, the next band lies 0.24 eV lower. Among the states within 0.1 eV of the edge, that vertical distance falls to about 0.11 eV.", "The remaining notes are on the crystal's structure and ground state.", "Learned potentials relaxed some other structures of this formula and put them higher, and DFT didn't calculate them, so one may still be lower."]}, "run_times": {"this_property": ["r²SCAN+rVV10 single point with band energies, 5 runs (14 atoms, 36 k-points): from 13 s (bands at 69 k-points) to 30 s (bands at 320 k-points) on 16 vCPUs (AMD EPYC), summing to 1.8 min.", "BoltzTraP2, band interpolation and Boltzmann transport (14 atoms, 7 bands, 575 irreducible k-points): 10 s on 4 vCPUs (AMD EPYC).", "Together these used 29 vCPU-minutes."]}}